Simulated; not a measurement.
{"material": "F-43m ZnTe(100) on I-42d MgSiAs₂(101)", "family": "junctions of semiconductors and insulators", "design": {"substrate": "MgSiAs2", "film": "ZnTe", "fit": 1}, "method": "One abrupt interface between two stoichiometric slabs in vacuum, at 0 K, with the film strained to the substrate. Indices are on the axes of each space group's standard setting. Each crystal was relaxed beforehand in r²SCAN+rVV10 in VASP. The learned potential PET-MAD ranked its faces and endings, and with D3 chose the arrangement, and but for magnetic metals and some other magnets set the film's thinning and inner displacements and each slab's far face, which DFT holds as they are. r²SCAN+rVV10 in our DFT code (PAW, 480 eV, dipole correction) relaxed up to 6 Å on each side of the interface, and the same atoms of each slab alone, for up to three pairs of endings. The values are those of the pair with the highest work of separation less the cost of its two cuts, which is the potential's less what the bare slabs gain in DFT. Band edges are those of the unstrained bulk crystals in HSE06, plus any spin–orbit shift from r²SCAN in VASP, lined up by the atoms' potentials in each slab's middle, and followed to the interface along any field there.", "check_against_measurements": {"summary": "The valence offsets were compared with published measurements on 103 pairs, whatever face was measured, and the conduction offsets on 40, many of them derived from measured gaps. They were 0.91 and 0.93 eV off (root mean square). Half of the valence offsets were within 0.38 eV, but 19 missed by over 1 eV, and the worst by 3.9 eV. Sorted afterwards, those with a face that is said to be made neutral by a partly filled plane, or with a warning of a field, did no better than predicting no change, and those with a gap of over 6 eV were about 1.2 eV off. The work and the dipole are unchecked. About a fifth of the library was added after this comparison: most of its magnets, ordered alloys and semimetals, every crystal of over 24 atoms, and those with Pr, Nd or a noble gas.", "properties": {"valence offset": {"bar": "missed, with a mean error in a change of 0.92 eV, against a bar of 0.35 and 1.76 for predicting no change", "least_change_taken_as_resolved": "0.95 eV"}, "conduction offset": {"bar": "missed, with a mean error in a change of 0.70 eV, against a bar of 0.35 and 1.42 for predicting no change", "least_change_taken_as_resolved": "0.95 eV"}}}, "known_limit": "Our DFT code often warns that a k-mesh, which is shifted off Γ, lacks the crystal's symmetry. For 107 bulk crystals with that warning, the HSE06 gaps were within 0.1 eV of VASP's. Its effect on the slabs is untested.", "warnings": ["Nothing tests how far the two crystals would react in time, or whether this interface could be grown. Other faces, endings or oxygen contents can give very different values."], "caution": "Some of these results are doubtful; see the notes after them.", "substrate": {"formula": "MgSiAs2", "space_group": "I-42d", "lattice_lengths_A": [5.901, 5.901, 10.67], "face": "(101)", "cells_in_the_ending": 2, "outer_planes_before_relaxing": "As, Mg₂ at 0.6 Å, As₂ at 1.5 Å, Si₂ at 1.9 Å", "on_the_relaxed_bare_face": "each element's outermost atom lies at a depth of 0.0 Å for As, 0.6 Å for Mg and 2.1 Å for Si", "hse06_gap_eV": 1.76, "r2scan_rvv10_gap_without_spin_orbit_coupling_eV": 1.47, "spin_orbit_coupling_included": true, "bare_ionisation_energy_eV": 5.28, "bare_electron_affinity_eV": 3.52}, "film": {"formula": "ZnTe", "space_group": "F-43m", "lattice_lengths_A": [6.085, 6.085, 6.085], "face": "(100)", "cells_in_the_ending": 2, "outer_planes_before_relaxing": "Zn, Te₂ at 1.5 Å", "on_the_relaxed_bare_face": "each element's outermost atom lies at a depth of 0.0 Å for Zn and 0.0 Å for Te", "note": "The lattice lengths are the unstrained crystal's, and the bare levels the strained film's.", "hse06_gap_eV": 2.03, "r2scan_rvv10_gap_without_spin_orbit_coupling_eV": 1.83, "spin_orbit_coupling_included": true, "bare_ionisation_energy_eV": 5.15, "bare_electron_affinity_eV": 3.12}, "fit": "4 cells of ZnTe(100) on 2 of MgSiAs₂(101), with [010] along [010], in 71.9 Å² and 128 atoms; the film is strained by +0.2% and −3.0% in the plane and +1.7% along its normal", "values": {"valence_offset_eV": -0.02, "conduction_offset_eV": 0.26, "work_of_separation_J_per_m2": 0.94, "shortest_distance_across_A": 2.38, "interface_dipole_eV": -0.14, "alignment": "between types I and II, as the two valence edges are nearly level"}, "standard_errors": {}, "definitions": {"valence_offset_eV": "The film's valence edge less the substrate's.", "conduction_offset_eV": "The film's conduction edge less the substrate's.", "work_of_separation_J_per_m2": "The energy to part the interface into two relaxed slabs, with the film still strained.", "shortest_distance_across_A": "The shortest distance between an atom of the substrate and one of the film.", "interface_dipole_eV": "How far joining raises the film's levels against the substrate's, from where a common vacuum level puts them."}, "search": ["the learned potential PET-MAD, with D3's dispersion, relaxed 64 placings of 4 pairs of endings, and has a work of separation of 0.94 J/m² for this one", "MgSiAs₂(101) is made neutral by a partly filled outer plane, and ends, before relaxing and in 2 cells of its face, in As, Mg₂ at 0.6 Å, As₂ at 1.5 Å, Si₂ at 1.9 Å", "ZnTe(100) is made neutral by a partly filled outer plane, and ends, before relaxing and in 2 cells of its face, in Zn, Te₂ at 1.5 Å"], "other_endings": ["in the same DFT with MgSiAs₂ ending in Mg, As at 0.6 Å, Mg at 1.3 Å, As₂ at 2.1 Å, which ranks 0.21 J/m² behind: valence offset +0.47 eV, conduction offset +0.75 eV, dipole +0.37 eV and work of separation 0.64 J/m², with a bare ionisation energy of 5.25 eV for MgSiAs₂ and Zn–As nearest across (its joined cell's furthest atom, of Mg, moved 1.21 Å; less sure, for a rearranged joined cell and a rearranged bare slab)", "in the same DFT with ZnTe ending in Te, Zn₂ at 1.5 Å, which ranks 0.33 J/m² behind: valence offset +0.16 eV, conduction offset +0.44 eV, dipole +1.06 eV and work of separation 0.84 J/m², with a bare ionisation energy of 6.17 eV for ZnTe and Zn–As nearest across (its joined cell's furthest atom, of Mg, moved 2.03 Å; less sure, for a rearranged joined cell, a rearranged bare slab and the start of a reaction or of mixing)"], "bonding": "shortest distance across 2.38 Å (Zn–Si, the film's atom first); contacts within 1.17 times their covalent radii and 0.7 Å of both atoms' shortest: Zn–Si 1.4 per nm² at 2.38 Å, Zn–As 2.8 per nm² at 2.40–2.48 Å, Te–As 1.4 per nm² at 2.63 Å, Te–Mg 4.2 per nm² at 2.77–2.89 Å", "structure": {"cell_A": [[5.901, 0.0, 0.0], [0.0, 12.193, 0.0], [0.0, 0.0, 56.0]], "symbols": "As Mg Mg As As Si Si As As Si Si As As Mg Mg As As Mg Mg As As Si Si As As Si Si As As Mg Mg As As Mg Mg As As Si Si As As Si Si As As Mg Mg As As Mg Mg As As Si Si As As Si Si As As Mg Mg As As Mg Mg As As Si Si As As Si Si As As Mg Mg As Zn Te Te Zn Zn Te Te Zn Zn Te Te Zn Zn Te Te Zn Zn Te Te Zn Zn Te Te Zn Zn Te Te Zn Zn Te Te Zn Zn Te Te Zn Zn Te Te Zn Zn Te Te Zn Zn Te Te Zn", "substrate_atoms": 80, "positions_from_the_learned_potential_A": [[3.88, 5.14, 6.54], [3.27, 7.62, 7.36], [0.9, 1.24, 7.62], [4.47, 9.98, 7.53], [1.82, 3.89, 7.66], [2.84, 11.67, 8.13], [5.69, 5.37, 8.19], [1.03, 7.4, 8.67], [4.35, 1.26, 8.85], [5.78, 9.34, 9.43], [3.11, 3.17, 9.58], [1.51, 10.97, 10.01], [4.46, 4.98, 10.13], [0.03, 0.72, 10.89], [2.78, 6.97, 10.74], [4.62, 8.75, 11.45], [1.72, 2.64, 11.44], [2.95, 10.63, 12.13], [0.0, 4.53, 12.13], [4.43, 0.42, 12.96], [1.48, 6.52, 12.96], [2.95, 2.2, 13.42], [0.0, 8.29, 13.42], [1.26, 10.17, 14.06], [4.21, 4.08, 14.06], [0.0, 12.06, 14.71], [2.95, 5.96, 14.71], [1.48, 1.64, 15.17], [4.43, 7.74, 15.17], [0.0, 3.63, 16.0], [2.95, 9.72, 16.0], [4.64, 11.6, 16.65], [1.69, 5.51, 16.65], [2.95, 1.29, 17.29], [0.0, 7.39, 17.29], [4.43, 3.28, 18.12], [1.48, 9.37, 18.12], [2.95, 5.05, 18.58], [0.0, 11.15, 18.58], [1.26, 0.84, 19.23], [4.21, 6.93, 19.23], [0.0, 2.72, 19.87], [2.95, 8.82, 19.87], [1.48, 4.5, 20.33], [4.43, 10.59, 20.33], [0.0, 6.48, 21.17], [2.95, 0.38, 21.17], [4.64, 2.27, 21.81], [1.69, 8.36, 21.81], [2.95, 4.15, 22.46], [0.0, 10.24, 22.46], [4.43, 6.13, 23.29], [1.48, 0.03, 23.29], [2.95, 7.91, 23.75], [0.0, 1.81, 23.75], [1.26, 3.69, 24.39], [4.21, 9.79, 24.39], [0.0, 5.57, 25.04], [2.95, 11.67, 25.04], [1.48, 7.35, 25.5], [4.43, 1.26, 25.5], [0.0, 9.34, 26.33], [2.95, 3.24, 26.33], [4.59, 5.15, 26.98], [1.71, 11.22, 26.98], [2.88, 7.0, 27.73], [5.85, 0.83, 27.62], [4.5, 8.96, 28.38], [1.34, 2.88, 28.37], [3.02, 10.7, 28.87], [5.8, 4.68, 28.95], [1.15, 6.52, 29.72], [4.24, 0.39, 29.64], [5.88, 8.54, 30.25], [2.86, 2.29, 30.06], [1.86, 9.92, 30.72], [4.17, 4.15, 30.64], [0.26, 11.81, 31.36], [2.24, 5.73, 31.94], [1.5, 1.81, 31.91], [1.6, 6.26, 49.46], [5.81, 8.0, 49.42], [3.3, 10.62, 49.42], [4.56, 6.26, 47.8], [1.61, 9.31, 47.81], [3.07, 7.77, 46.24], [0.14, 10.84, 46.24], [1.61, 6.26, 44.7], [4.56, 9.31, 44.7], [0.13, 7.78, 43.15], [3.08, 10.83, 43.15], [4.56, 6.26, 41.6], [1.61, 9.31, 41.6], [3.08, 7.78, 40.05], [0.13, 10.83, 40.05], [1.61, 6.26, 38.51], [4.56, 9.31, 38.51], [0.16, 7.82, 36.97], [3.0, 10.78, 36.95], [4.59, 6.31, 35.45], [1.56, 9.28, 35.31], [3.05, 7.64, 33.82], [5.81, 10.71, 33.85], [4.58, 8.89, 32.2], [1.6, 0.17, 49.46], [5.81, 1.91, 49.42], [3.3, 4.52, 49.42], [4.56, 0.16, 47.8], [1.61, 3.21, 47.81], [3.07, 1.68, 46.24], [0.14, 4.75, 46.24], [1.61, 0.16, 44.7], [4.56, 3.21, 44.7], [0.13, 1.69, 43.15], [3.08, 4.74, 43.15], [4.56, 0.16, 41.6], [1.61, 3.21, 41.6], [3.08, 1.69, 40.05], [0.13, 4.74, 40.05], [1.61, 0.16, 38.51], [4.56, 3.21, 38.51], [0.11, 1.68, 36.88], [3.15, 4.78, 37.01], [4.49, 0.05, 35.43], [1.7, 3.27, 35.5], [3.29, 1.9, 33.83], [0.39, 4.93, 33.99], [5.36, 3.13, 32.45]], "relaxed_positions_A": [[3.88, 5.14, 6.54], [3.27, 7.62, 7.36], [0.9, 1.24, 7.62], [4.47, 9.98, 7.53], [1.82, 3.89, 7.66], [2.84, 11.67, 8.13], [5.69, 5.37, 8.19], [1.03, 7.4, 8.67], [4.35, 1.26, 8.85], [5.78, 9.34, 9.43], [3.11, 3.17, 9.58], [1.51, 10.97, 10.01], [4.46, 4.98, 10.13], [0.03, 0.72, 10.89], [2.78, 6.97, 10.74], [4.62, 8.75, 11.45], [1.72, 2.64, 11.44], [2.95, 10.63, 12.13], [0.0, 4.53, 12.13], [4.43, 0.42, 12.96], [1.48, 6.52, 12.96], [2.95, 2.2, 13.42], [0.0, 8.29, 13.42], [1.26, 10.17, 14.06], [4.21, 4.08, 14.06], [0.0, 12.06, 14.71], [2.95, 5.96, 14.71], [1.48, 1.64, 15.17], [4.43, 7.74, 15.17], [0.0, 3.63, 16.0], [2.95, 9.72, 16.0], [4.64, 11.6, 16.65], [1.69, 5.51, 16.65], [2.95, 1.29, 17.29], [0.0, 7.39, 17.29], [4.43, 3.28, 18.12], [1.48, 9.37, 18.12], [2.95, 5.05, 18.58], [0.0, 11.15, 18.58], [1.26, 0.84, 19.23], [4.21, 6.93, 19.23], [0.0, 2.72, 19.87], [2.95, 8.82, 19.87], [1.48, 4.5, 20.33], [4.43, 10.59, 20.33], [0.0, 6.48, 21.17], [2.95, 0.38, 21.17], [4.64, 2.27, 21.81], [1.69, 8.36, 21.81], [2.95, 4.15, 22.46], [0.0, 10.24, 22.46], [4.43, 6.13, 23.29], [1.48, 0.03, 23.29], [2.95, 7.91, 23.75], [0.0, 1.81, 23.75], [1.26, 3.69, 24.39], [4.21, 9.79, 24.39], [0.0, 5.57, 25.04], [2.95, 11.67, 25.04], [1.48, 7.35, 25.5], [4.43, 1.26, 25.5], [0.0, 9.34, 26.33], [2.95, 3.24, 26.33], [4.59, 5.15, 26.98], [1.72, 11.21, 26.99], [2.88, 7.01, 27.74], [5.85, 0.82, 27.62], [4.52, 8.95, 28.38], [1.34, 2.87, 28.37], [3.02, 10.68, 28.88], [5.8, 4.67, 28.94], [1.15, 6.5, 29.73], [4.24, 0.39, 29.64], [5.88, 8.52, 30.26], [2.85, 2.29, 30.06], [1.85, 9.92, 30.73], [4.16, 4.15, 30.63], [0.26, 11.82, 31.34], [2.24, 5.7, 31.93], [1.5, 1.83, 31.92], [1.59, 6.26, 49.47], [5.8, 8.0, 49.42], [3.29, 10.62, 49.43], [4.54, 6.26, 47.81], [1.6, 9.31, 47.81], [3.06, 7.77, 46.25], [0.13, 10.84, 46.25], [1.59, 6.26, 44.7], [4.54, 9.31, 44.7], [0.12, 7.78, 43.15], [3.07, 10.83, 43.15], [4.54, 6.26, 41.61], [1.59, 9.31, 41.61], [3.07, 7.78, 40.06], [0.12, 10.83, 40.06], [1.59, 6.26, 38.51], [4.54, 9.31, 38.51], [0.15, 7.82, 36.98], [2.99, 10.77, 36.96], [4.58, 6.32, 35.45], [1.56, 9.27, 35.3], [3.04, 7.64, 33.82], [5.82, 10.72, 33.86], [4.58, 8.91, 32.22], [1.59, 0.17, 49.47], [5.8, 1.9, 49.42], [3.29, 4.52, 49.43], [4.54, 0.16, 47.81], [1.6, 3.21, 47.81], [3.06, 1.68, 46.25], [0.13, 4.75, 46.25], [1.59, 0.16, 44.7], [4.54, 3.21, 44.7], [0.12, 1.69, 43.15], [3.07, 4.74, 43.15], [4.54, 0.16, 41.61], [1.59, 3.21, 41.61], [3.07, 1.69, 40.06], [0.12, 4.74, 40.06], [1.59, 0.16, 38.51], [4.54, 3.21, 38.51], [0.1, 1.67, 36.9], [3.14, 4.78, 37.02], [4.47, 0.04, 35.43], [1.68, 3.27, 35.5], [3.29, 1.9, 33.84], [0.38, 4.93, 34.01], [5.36, 3.14, 32.44]], "largest_force_eV_per_A": 0.02}, "notes_on_the_results": {"warnings": ["MgSiAs₂'s bare levels, and so the dipole, are those of its partly filled plane, and may be far from a real surface's. So may the line-up, where the crystals hardly bond.", "ZnTe's bare levels, and so the dipole, are those of its partly filled plane, and may be far from a real surface's. So may the line-up, where the crystals hardly bond.", "Alone, the slab of MgSiAs₂ has rearranged, moving an atom of Mg by 3.4 Å. Its bare levels are that slab's, and the work is measured against it.", "Alone, the slab of ZnTe has rearranged, moving an atom of Zn by 1.4 Å. Its bare levels are that slab's, and the work is measured against it."]}, "run_times": ["structure search with the learned potential PET-MAD and D3 (128 atoms): 287 s on 16 vCPUs (AMD EPYC).", "r²SCAN+rVV10 potentials and edges of a bulk crystal in our DFT code, 2 runs (2 to 8 atoms): 4 to 14 s each on 16 vCPUs (AMD EPYC, Intel Xeon).", "HSE06 band edges of a bulk crystal in our DFT code, 2 runs (2 to 8 atoms): 16 to 26 s each on 16 vCPUs (AMD EPYC, Intel Xeon).", "r²SCAN+rVV10 relaxation of a slab in our DFT code, 7 runs (48 to 128 atoms): 51 to 1,424 s each on 16 vCPUs (AMD EPYC, Intel Xeon).", "r²SCAN+rVV10 single point of a slab in our DFT code, 7 runs (48 to 128 atoms): 38 to 426 s each on 16 vCPUs (Intel Xeon)."]}